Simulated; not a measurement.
{"formula": "La4Ir4Ge3", "space_group": "C2/c", "property": "plasma frequency and Fermi velocity", "method": {"name": "r²SCAN", "program": "The DFT code and BoltzTraP2 26.3.1", "known_error": "In our tests on 28 metals, its plasma frequencies missed the measured ones by 13% in the median and were mostly too high, most of all in the magnets Fe and FeSn, at 1.7 and 2.6 times the measured."}, "notes": ["BoltzTraP2 interpolated the bands from 947 irreducible k-points. The sums over the Fermi surface are at 300 K, without spin–orbit coupling. The plasma frequency is Drude's, unscreened. All electrons are taken to have one mean free path λ, which isn't calculated. Correlations that make electrons heavier are left out."], "values": {"plasma_frequency_eV": 1.77, "rms_fermi_velocity_1e5_m_per_s": 2.94, "resistivity_times_mean_free_path_1e-16_ohm_m2": 49.4, "lowest_plasma_frequency_eV": 1.7, "highest_plasma_frequency_eV": 1.91, "resistivity_times_mean_free_path_along_best_axis_1e-16_ohm_m2": 45.4, "resistivity_times_mean_free_path_along_worst_axis_1e-16_ohm_m2": 53.2}, "structure": {"cell": {"a": 21.131, "b": 5.978, "c": 8.144, "beta": 111.58}, "sites": [["La", "8f", 0.0687, 0.1472, 0.1747], ["La", "8f", 0.1712, 0.3924, 0.9088], ["Ir", "8f", 0.0596, 0.3543, 0.5248], ["Ir", "8f", 0.2165, 0.1441, 0.3246], ["Ge", "4e", 0, 0.6113, 0.25], ["Ge", "8f", 0.1751, 0.1267, 0.5773]], "relaxed_in": "r²SCAN", "starting_structure": "a guess, made by putting other elements into another crystal's structure, and relaxing or resizing it with learned potentials"}, "ground_state": {"method": "r²SCAN", "program": "dft", "energy_above_hull_meV_per_atom": 0, "magnetic_order": "none"}, "notes_on_the_results": {"notes": ["The plasma frequency is 1.91 eV at 4° from a, 1.71 at 4° from the normal to the ab plane and 1.70 along b, with a root mean square of 1.77. On their own k-mesh, these sums have 0.30 states per eV and atom at the Fermi level.", "The resistivity times λ is 45.4 × 10⁻¹⁶ Ω m² at 4° from a, 50.0 along b and 53.2 at 4° from the normal to the ab plane, with a harmonic mean of 49.4."]}, "run_times": {"this_property": ["r²SCAN single point with band energies, 8 runs (22 atoms, 120 k-points): from 34 s (bands at 58 k-points) to 1.7 min (bands at 320 k-points) on 16 vCPUs (AMD EPYC), summing to 8.8 min.", "BoltzTraP2, band interpolation and Boltzmann transport, 4 runs (22 atoms): from 2 s (7 bands, 58 irreducible k-points) to 6 s (8 bands, 947 irreducible k-points) on 4 vCPUs (AMD EPYC), summing to 14 s.", "Together these used 2.4 vCPU-hours."]}}